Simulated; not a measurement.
{"formula": "Y2MnN3", "space_group": "Immm", "property": "altermagnetism and spin splitting", "method": {"name": "r²SCAN", "program": "dft", "known_error": "Its classing of a given order agreed with a second analysis for all 137 antiferromagnets in our tests, so it is as sure as the calculated order and structure."}, "notes": ["The remaining notes are on the crystal's structure and ground state.", "r²SCAN can choose the wrong magnetic order, or give one to a crystal that really has none."], "caution": "The crystal's structure or ground state is in some doubt; see the notes after the results.", "values": {"is_altermagnet": false, "largest_spin_moment_within_a_sphere_μB": 2.74}, "structure": {"cell": {"a": 3.322, "b": 3.743, "c": 12.404}, "sites": [["Y", "4i", 0, 0, 0.3484], ["Mn", "2a", 0, 0, 0], ["N", "2d", 0.5, 0, 0.5], ["N", "4i", 0, 0, 0.1618]], "relaxed_in": "r²SCAN", "starting_structure": "a guess, made by putting other elements into another crystal's structure, and relaxing or resizing it with learned potentials"}, "ground_state": {"method": "r²SCAN", "program": "dft", "energy_above_hull_meV_per_atom": 28, "magnetic_order": "antiferromagnetic"}, "notes_on_the_results": {"notes": ["In the calculated order, spins are opposed in all of the Mn–Mn pairs at 3.32 Å and in all at 3.74 Å. The real crystal's pattern can be another.", "It isn't an altermagnet, since a translation takes one spin's atoms to the other's, which makes the two spins' bands the same at every k-point. None of the orders that were searched is one.", "The remaining notes are on the crystal's structure and ground state.", "Calculated moments can open a gap as narrow as this crystal's in one that is really a metal, as r²SCAN's do in TaSe₂, though a real gap may also be wider."]}}